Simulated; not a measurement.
{"series": "Selective deposition: HfCl₄ [hafnium tetrachloride] on a layer of SiH₃(nBu) [butylsilane] on each surface", "what_changes": "the surface", "about": "These values are gathered from the members' own records, and the series may have further members that aren't given here. A pair of members is compared in the methods that have both. The methods disagree on it if two put it in opposite orders, each by more than any stated margin, and it's otherwise too close to tell if one is within that margin. Signs are counted likewise. A percentage is null where the mean size is within the margin. Agreement between methods doesn't show that they're right.", "quantities": [{"quantity": "the whole precursor's adsorption energy on the full layer, in eV", "methods_and_checks": ["Plane-wave PAW DFT on slabs in the DFT code. Learned potentials proposed the structures, r²SCAN+rVV10 converged them, and any other method is a single point on those. Energies have no zero-point terms. Each member has the fastest of its searched reactions, by transition-state theory at 250 °C and 10 Pa, so the sort can change along the series. A product can fall back until its by-product leaves, or until a further step uses it up, which is assumed to take a second. An H atom that splits off an arriving molecule on a metal is assumed not to return. The layer is one packing in a small periodic cell, on an ideal slab, and a missing molecule repeats in every cell. A real layer has a range of gaps, and boundaries and dirt, and can spread aside to make room. A co-reactant can also change it, as by hydrolysing a silane's remaining ligands. So these numbers don't say whether a real film grows. No barrier in a layer has been checked against a measurement. Forty cases on layers were searched again, from another seed and with twice the effort. In r²SCAN+rVV10, 76 bound states moved by 0.06 eV on average (5% of the binding), and three were lower by 0.2 to 0.9 eV. 126 reactions' tops moved by 0.15 eV (13% of their mean distance from the gas's level): 12 were lower by 0.2 to 1.3 eV, and 14 higher by 0.2 to 1.0. So the fastest rate at 250 °C moved over a hundredfold on 17 of 75 faces. Both searches share their potentials and their rules for sites, and can miss the same path. These are calculated steps on ideal slabs, and no forecast of whether or where a film grows, even where the methods agree. A rule that we built on such steps called 22 of 50 published cases of selective deposition rightly (44%), where always saying “no selectivity” gets 25."], "members": [{"member": "bare W(110)", "r²SCAN+rVV10": -0.36, "rev-vdW-DF2": -0.31, "optB88-vdW": -0.49}]}, {"quantity": "the energy of the fastest reaction's top on the full layer, from the reactants, in eV", "methods_and_checks": ["Plane-wave PAW DFT on slabs in the DFT code. Learned potentials proposed the structures, r²SCAN+rVV10 converged them, and any other method is a single point on those. Energies have no zero-point terms. Each member has the fastest of its searched reactions, by transition-state theory at 250 °C and 10 Pa, so the sort can change along the series. A product can fall back until its by-product leaves, or until a further step uses it up, which is assumed to take a second. An H atom that splits off an arriving molecule on a metal is assumed not to return. The layer is one packing in a small periodic cell, on an ideal slab, and a missing molecule repeats in every cell. A real layer has a range of gaps, and boundaries and dirt, and can spread aside to make room. A co-reactant can also change it, as by hydrolysing a silane's remaining ligands. So these numbers don't say whether a real film grows. No barrier in a layer has been checked against a measurement. Forty cases on layers were searched again, from another seed and with twice the effort. In r²SCAN+rVV10, 76 bound states moved by 0.06 eV on average (5% of the binding), and three were lower by 0.2 to 0.9 eV. 126 reactions' tops moved by 0.15 eV (13% of their mean distance from the gas's level): 12 were lower by 0.2 to 1.3 eV, and 14 higher by 0.2 to 1.0. So the fastest rate at 250 °C moved over a hundredfold on 17 of 75 faces. Both searches share their potentials and their rules for sites, and can miss the same path. These are calculated steps on ideal slabs, and no forecast of whether or where a film grows, even where the methods agree. A rule that we built on such steps called 22 of 50 published cases of selective deposition rightly (44%), where always saying “no selectivity” gets 25."], "members": [{"member": "bare W(110)", "note": "HfCl₄ → HfCl₃* + Cl*. Its top is a constrained structure, and no saddle. Somewhere on its path other bonds changed too, or an inhibitor was pushed up.", "r²SCAN+rVV10": 1.02, "rev-vdW-DF2": 1.25, "optB88-vdW": 1.04}]}, {"quantity": "the whole precursor's adsorption energy on the layer with one molecule missing, in eV", "methods_and_checks": ["Plane-wave PAW DFT on slabs in the DFT code. Learned potentials proposed the structures, r²SCAN+rVV10 converged them, and any other method is a single point on those. Energies have no zero-point terms. Each member has the fastest of its searched reactions, by transition-state theory at 250 °C and 10 Pa, so the sort can change along the series. A product can fall back until its by-product leaves, or until a further step uses it up, which is assumed to take a second. An H atom that splits off an arriving molecule on a metal is assumed not to return. The layer is one packing in a small periodic cell, on an ideal slab, and a missing molecule repeats in every cell. A real layer has a range of gaps, and boundaries and dirt, and can spread aside to make room. A co-reactant can also change it, as by hydrolysing a silane's remaining ligands. So these numbers don't say whether a real film grows. No barrier in a layer has been checked against a measurement. Forty cases on layers were searched again, from another seed and with twice the effort. In r²SCAN+rVV10, 76 bound states moved by 0.06 eV on average (5% of the binding), and three were lower by 0.2 to 0.9 eV. 126 reactions' tops moved by 0.15 eV (13% of their mean distance from the gas's level): 12 were lower by 0.2 to 1.3 eV, and 14 higher by 0.2 to 1.0. So the fastest rate at 250 °C moved over a hundredfold on 17 of 75 faces. Both searches share their potentials and their rules for sites, and can miss the same path. These are calculated steps on ideal slabs, and no forecast of whether or where a film grows, even where the methods agree. A rule that we built on such steps called 22 of 50 published cases of selective deposition rightly (44%), where always saying “no selectivity” gets 25."], "members": [{"member": "bare W(110)", "r²SCAN+rVV10": -0.65, "rev-vdW-DF2": -0.57, "optB88-vdW": -0.85}]}, {"quantity": "the energy of the fastest reaction's top on the layer with one molecule missing, from the reactants, in eV", "methods_and_checks": ["Plane-wave PAW DFT on slabs in the DFT code. Learned potentials proposed the structures, r²SCAN+rVV10 converged them, and any other method is a single point on those. Energies have no zero-point terms. Each member has the fastest of its searched reactions, by transition-state theory at 250 °C and 10 Pa, so the sort can change along the series. A product can fall back until its by-product leaves, or until a further step uses it up, which is assumed to take a second. An H atom that splits off an arriving molecule on a metal is assumed not to return. The layer is one packing in a small periodic cell, on an ideal slab, and a missing molecule repeats in every cell. A real layer has a range of gaps, and boundaries and dirt, and can spread aside to make room. A co-reactant can also change it, as by hydrolysing a silane's remaining ligands. So these numbers don't say whether a real film grows. No barrier in a layer has been checked against a measurement. Forty cases on layers were searched again, from another seed and with twice the effort. In r²SCAN+rVV10, 76 bound states moved by 0.06 eV on average (5% of the binding), and three were lower by 0.2 to 0.9 eV. 126 reactions' tops moved by 0.15 eV (13% of their mean distance from the gas's level): 12 were lower by 0.2 to 1.3 eV, and 14 higher by 0.2 to 1.0. So the fastest rate at 250 °C moved over a hundredfold on 17 of 75 faces. Both searches share their potentials and their rules for sites, and can miss the same path. These are calculated steps on ideal slabs, and no forecast of whether or where a film grows, even where the methods agree. A rule that we built on such steps called 22 of 50 published cases of selective deposition rightly (44%), where always saying “no selectivity” gets 25."], "members": [{"member": "bare W(110)", "note": "[C₄H₁₀Si]H* + HfCl₄ → [C₄H₁₀Si]HfCl₃* + HCl, where the inhibitor's group is in square brackets. Its top is a constrained structure, and no saddle.", "r²SCAN+rVV10": -0.09, "rev-vdW-DF2": -0.03, "optB88-vdW": -0.28}]}]}